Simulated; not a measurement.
{"formula": "AgSb3S5", "space_group": "C2/m", "property": "elastic stiffness", "method": {"name": "r²SCAN, from the stresses under small strains with the atoms relaxed, at 0 K", "program": "dft", "known_error": "In our tests of r²SCAN on semiconductors and insulators without moments, the bulk modulus was typically 6% from the measured one (167 crystals), and the shear modulus 4%, mostly too high (57). The strained cells have tetrahedra with Blöchl's correction."}, "notes": ["The values leave out spin–orbit coupling.", "The remaining notes are on the crystal's structure and ground state.", "r²SCAN puts Cu's and Ag's filled d levels too high, so such a compound's gap is typically 0.6 to 1.1 eV too narrow, and can close."], "caution": "Some of these results are doubtful; see the notes after them.", "structure": {"cell": {"a": 13.368, "b": 3.936, "c": 16.307, "beta": 96.68}, "sites": [["Ag", "2a", 0, 0, 0], ["Ag", "2d", 0, 0.5, 0.5], ["Sb", "4i", 0.0201, 0, 0.2871], ["Sb", "4i", 0.2449, 0, 0.613], ["Sb", "4i", 0.285, 0, 0.1057], ["S", "4i", 0.0748, 0, 0.863], ["S", "4i", 0.145, 0, 0.4413], ["S", "4i", 0.3452, 0, 0.9671], ["S", "4i", 0.3515, 0, 0.7538], ["S", "4i", 0.4051, 0, 0.3528]], "relaxed_in": "r²SCAN", "starting_structure": "a guess, made by putting other elements into another crystal's structure, and relaxing or resizing it with learned potentials"}, "values": {"bulk_modulus_GPa": null, "shear_modulus_GPa": null, "young_modulus_GPa": null, "poisson_ratio": null, "elastically_stable": null, "elastic_constants_GPa": null, "density_g_per_cm3": 4.94}, "ground_state": {"method": "r²SCAN", "program": "dft", "energy_above_hull_meV_per_atom": 35, "magnetic_order": "none"}, "notes_on_the_results": {"notes": ["A strain of about 1% moves atoms by up to 0.76 Å, too far for the stresses to be taken as linear in it, so there are no reliable elastic constants. The crystal is very soft along that motion, or unstable. Atoms of the site S5, counting that element's sites in the structure's order, move furthest, one of them roughly along [211], under the strain ε₂ = +1%, ε₄ = −1.5% (x along a and y in the plane of a and b).", "A linear fit to the stresses all the same gives, in GPa, C₁₁ = 42.4, C₁₂ = 32.9, C₁₃ = 31.4, C₂₂ = 14.8, C₂₃ = 6.6, C₃₃ = 62.2, C₄₄ = 6.8, C₅₅ = 22.9, C₆₆ = −15.8, C₁₅ = 2.8, C₂₅ = −7.3, C₃₅ = 14.2, C₄₆ = −11.8 (atoms relaxed under strains of about 1%, x along a and y in the plane of a and b). By those the crystal would be mechanically unstable, but such a fit can't show that it is. These numbers may be far off, and don't count as results."]}, "run_times": {"this_property": ["r²SCAN relaxation in a fixed cell for the elastic constants, 8 runs (18 atoms, 900 k-points): from 80 s (7 steps) to 3.8 min (16 steps) on 16 vCPUs (AMD EPYC), summing to 18 min."]}}